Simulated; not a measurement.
{"property": "the binding of an adsorbed atom to a step, and its effect on the step's energy", "crystal": "fcc Cu", "terrace": "(100)", "step": "the step along [011]", "guest": "Br", "series": ["Adsorbed atoms at the step along [011] on Cu(100), by the guest", "Br adsorbed at steps, by the surface and its step"], "method": "Plane-wave PAW DFT in VASP 6.6.1, in r²SCAN+rVV10, PBEsol and RPBE, with the datasets Cu and Br (made for PBE), a cutoff of 400 eV and 0.3 eV of first-order Methfessel–Paxton smearing, from which the energies are extrapolated to none. In rVV10, b is 11.95. PBEsol relaxed the atoms, keeping their symmetry, until no force passed 0.020 eV/Å, with rough real-space projectors and 12 k-points in the whole zone. Each method's energy is a single point on that structure, stretched to the method's own bulk lattice, on 39 k-points in PBEsol and as dense a mesh in the others. The runs have no spin. There is no spin–orbit, zero-point or thermal term. No reconstruction was tried, though some real faces and edges have one. The slab is a (9 -1 1) vicinal face of 81 atoms, about 6 layers thick with its lowest 39 atoms held, whose terraces are 11.4 Å wide. It has one guest in each 7.6 Å along the steps. The k-mesh is about 1.4 times as dense each way as our usual one. All sites share that cell and k-mesh, and the single points have a dipole correction.", "definitions": "The guest was relaxed from 3 hollow, bridge and top sites in the terrace's middle, and from 5 at the step: the hollows beside its edge or its foot, which is the lower terrace's first bare row, and the edge's bridges and tops. Starts that ended alike are listed once, and one that slid to a repeat of a terrace's site nearer to a step is left out, though it can lie lower. Up to three sites at each place, within 0.15 eV of its lowest, then had each method's single point. No vibrations were calculated, so some sites may be saddles. Sites under the surface, at kinks or in place of a host's atom weren't tried, and may lie lower. The binding is the lowest energy in the terrace's middle less the lowest at the step, so a positive one means that the guest gathers at steps. The ratio of occupancies is the Boltzmann factor of that alone, for dilute guests in equilibrium. The change in the step's energy is for moving one guest from the terraces to each 7.6 Å of step. Distances are PBEsol's, with the edge and the terrace's plane taken at the unrelaxed sites, and neighbours' coordinates are along the step, across it towards the lower terrace, and up from the terrace. A change in the work function is from the clean slab's, is converged only to about 0.04 eV, and is left out where a run's density hadn't settled enough for that.", "known_errors": "This method missed our check against 30 observations of whether a guest gathers at steps, which asked it to beat always guessing steps. The sign of r²SCAN+rVV10's binding was right in 27 of the 29 that it was run on, and PBEsol's and RPBE's in 28 of 30, exactly as many as by that guess. Every wrong sign was that of a binding within about 0.06 eV of zero, and r²SCAN+rVV10's for Fe in Pt compared unlike magnetic states. The test is weak: only two of the observed guests stay on terraces, several were seen as rows and not as single atoms, and it doesn't test the binding's size. Those counts are for our usual k-mesh. On a denser one, r²SCAN+rVV10's binding of S on Cu(100) goes from just under zero to 0.02 eV, which makes that sign wrong too. The cell's size is the largest numerical error that we found. In PBEsol tests of guests on Cu, Mo and Ru, terraces about 1.5 times as wide moved the binding by 0.01 to 0.12 eV, which is 5 to 40% of those over 0.1 eV. From five to seven layers, that of Cu in Mo ranged from 0.30 to 0.35 eV. From five to eight, that of In in Cu fell from 0.13 to 0.09 eV, though on a denser k-mesh only from 0.11 to 0.10. Denser meshes moved four guests' bindings by at most 0.02 eV (17%), but that of S on a thinner slab of Cu(100) from 0.03 to 0.06 eV. For 40 guests on Cu and Ag that we chose for their sensitivity to the mesh, one 1.4 times as dense each way as our usual one moved the bindings by a median of 0.03 eV and by at most 0.05 eV, and those over 0.1 eV by 4 to 30%. On Al, a mesh 1.7 times as dense each way as our usual one moved them by up to 0.05 eV, which took that of Ag from 0.25 to 0.20 eV (20%). Relaxing in each method moved those of In and O on Cu, which have no spin, by under 0.01 eV (5%). In r²SCAN+rVV10 it lowered that of Mo in Cu, whose moment differs between methods, by 0.03 eV (19%). Randomly moved starts found no lower site in four cases.", "binding_to_the_step_eV": {"r²SCAN+rVV10": 0.03, "PBEsol": 0.05, "RPBE": 0.18}, "agreement": "Its sign is too close to tell in at least one method, which is within 0.05 eV of zero.", "lowest_at_the_step": {"r²SCAN+rVV10": "site 4, or site 5, within 0.05 eV", "PBEsol": "site 4, or site 5, within 0.05 eV", "RPBE": "site 5"}, "check_of_the_k_mesh": "On the relaxations' mesh, which is about 2.1 times as coarse each way, PBEsol's binding changes by -54 meV (104%), and its energies relative to the terrace by up to 64 meV.", "log10_of_the_ratio_of_the_best_step_site's_occupancy_to_the_best_terrace_site's": {"25 °C": {"r²SCAN+rVV10": 0.6, "PBEsol": 0.9, "RPBE": 3.0}, "200 °C": {"r²SCAN+rVV10": 0.4, "PBEsol": 0.6, "RPBE": 1.9}, "400 °C": {"r²SCAN+rVV10": 0.3, "PBEsol": 0.4, "RPBE": 1.3}}, "change_in_the_step's_energy_at_this_coverage_meV_per_ang": {"r²SCAN+rVV10": -5, "PBEsol": -7, "RPBE": -23}, "clean_step_energy_from_thicker_slabs_meV_per_ang": {"r²SCAN+rVV10": 71, "PBEsol": 65, "RPBE": 46}, "sites": [{"site": 1, "place": "on the terrace", "nearest_atoms": "4 Cu of the terrace at 2.53 to 2.54 Å", "above_the_terrace's_plane_ang": 1.77, "energy_relative_to_the_lowest_on_the_terrace_eV": {"r²SCAN+rVV10": 0.0, "PBEsol": 0.0, "RPBE": 0.0}, "neighbours_from_the_guest_ang": ["Cu 1.29 1.28 -1.77", "Cu -1.29 1.28 -1.77", "Cu 1.29 -1.30 -1.76", "Cu -1.29 -1.30 -1.76"]}, {"site": 2, "place": "on the terrace", "nearest_atoms": "2 Cu of the terrace at 2.39 Å", "above_the_terrace's_plane_ang": 2.03, "energy_above_this_place's_lowest_in_the_relaxations_eV": {"PBEsol": 0.23}}, {"site": 3, "place": "on the terrace", "nearest_atoms": "1 Cu of the terrace at 2.28 Å", "above_the_terrace's_plane_ang": 2.26, "energy_above_this_place's_lowest_in_the_relaxations_eV": {"PBEsol": 0.61}}, {"site": 4, "place": "at the step", "nearest_atoms": "2 Cu of the edge at 2.50 Å and 2 Cu of the terrace at 2.60 Å", "beyond_the_edge_ang": -1.18, "above_the_edge_ang": 1.77, "energy_relative_to_the_lowest_on_the_terrace_eV": {"r²SCAN+rVV10": -0.03, "PBEsol": -0.05, "RPBE": -0.05}, "neighbours_from_the_guest_ang": ["Cu -1.30 1.13 -1.82", "Cu 1.30 1.13 -1.82", "Cu -1.29 -1.41 -1.76", "Cu 1.29 -1.41 -1.76"]}, {"site": 5, "place": "at the step", "nearest_atoms": "2 Cu of the edge at 2.35 Å", "beyond_the_edge_ang": 0.96, "above_the_edge_ang": 1.67, "energy_relative_to_the_lowest_on_the_terrace_eV": {"r²SCAN+rVV10": -0.03, "PBEsol": -0.02, "RPBE": -0.18}, "change_in_the_work_function_eV": {"PBEsol": 0.32}}, {"site": 6, "place": "at the step", "nearest_atoms": "2 Cu of the terrace at 2.51 Å, 2 Cu of the foot at 2.79 Å and 1 Cu of the edge at 2.90 Å", "beyond_the_edge_ang": 2.84, "above_the_edge_ang": 0.16, "energy_above_this_place's_lowest_in_the_relaxations_eV": {"PBEsol": 0.22}}, {"site": 7, "place": "at the step", "nearest_atoms": "1 Cu of the edge at 2.24 Å", "beyond_the_edge_ang": 1.13, "above_the_edge_ang": 1.85, "energy_above_this_place's_lowest_in_the_relaxations_eV": {"PBEsol": 0.51}}], "clean_slab_in_PBEsol": {"work_function_eV": 4.59, "atom_of_the_terrace": {"neighbours_within_3.0_ang": 8, "filled_d_states'_centre_relative_to_the_Fermi_level_eV": -2.44}, "atom_of_the_foot": {"neighbours_within_3.0_ang": 10, "filled_d_states'_centre_relative_to_the_Fermi_level_eV": -2.66}, "atom_of_the_edge": {"neighbours_within_3.0_ang": 7, "filled_d_states'_centre_relative_to_the_Fermi_level_eV": -2.41}}, "bulk_lattices_ang": {"r²SCAN+rVV10": {"a": 3.571}, "PBEsol": {"a": 3.57}, "RPBE": {"a": 3.677}}, "run_times": ["r²SCAN+rVV10 fit of a bulk lattice, in VASP (1 atoms): 269 s on 16 vCPUs (AMD EPYC).", "PBEsol fit of a bulk lattice, in VASP (1 atoms): 50 s on 16 vCPUs (AMD EPYC).", "RPBE fit of a bulk lattice, in VASP (1 atoms): 55 s on 16 vCPUs (AMD EPYC).", "PBEsol relaxation of a slab, in VASP (27 atoms): 529 s on 16 vCPUs (AMD EPYC).", "PBEsol relaxation of a slab, in VASP, 8 runs (82 atoms): 1,227 to 4,273 s each on 32 vCPUs (AMD EPYC, Intel Xeon).", "PBEsol relaxation of a slab, in VASP, which ended unfinished (82 atoms): 2,969 s on 32 vCPUs (AMD EPYC).", "PBEsol single point of a slab, in VASP, 5 runs (81 to 82 atoms): 979 to 2,010 s each on 32 vCPUs (AMD EPYC, Intel Xeon).", "r²SCAN+rVV10 single point of a slab, in VASP, 3 runs (82 atoms): 1,619 to 2,477 s each on 32 vCPUs (AMD EPYC, Intel Xeon).", "RPBE single point of a slab, in VASP, 3 runs (82 atoms): 984 to 2,240 s each on 32 vCPUs (AMD EPYC, Intel Xeon)."]}